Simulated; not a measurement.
{"reaction": "PtCl2(CO)2 + HF → PtHCl2F(CO)2", "what": "Oxidative addition in the gas: the metal inserts into the F–H bond of HF.", "about": "One reaction of two uncharged molecules in the gas. The first is a precursor for atomic layer or chemical vapour deposition, a fragment of one or the product of its earlier exchanges, and the other a co-reactant, etchant, by-product or radical that it may meet. Such reactions run where doses overlap, and are only analogues of those on a surface. The reaction was listed by rule, so the same pair may react faster in another way, and its molecules may never have been made. Each is taken as a monomer, though some, such as BH3 and many of Al's, dimerise. Formulas show which atoms are joined, and no multiple bonds.", "method": {"program": "PySCF 2.15.1, in Gaussian basis sets with density fitting. Elements beyond Kr have scalar-relativistic core potentials, and lighter ones no relativity.", "search": "The learned potential OrbMol-v2 searched each molecule's shapes, conformers and spins. It sought the path from random guesses with the bonds half made, and by drawing the free molecules together, and followed each saddle down on both sides. Isomers of one complex are taken to interconvert freely.", "structures": "The lowest few forms of each molecule and the lowest path's saddles were relaxed in ωB97X-D3(BJ), in def2-TZVP with def2-SVP on C and H. So were that path's intermediates, and the reactants' complex and the deepest one where the potential binds them by over 34 kJ/mol, in one whole spin. That functional also gave the harmonic vibrations (by finite differences), the dipoles, the Mayer bond orders and the Hirshfeld charges, whose free atoms are spherical, spin-restricted Hartree–Fock ones.", "energies": "Single points on those structures in def2-TZVPD, with no counterpoise correction. ωB97M-V is the main method, and each molecule has the spin that is lowest in it. Open shells are unrestricted, and so is a singlet saddle, pair's complex or molecule with a partly filled d shell, where ωB97X-D3(BJ) finds that lower. Those states were tested for stability only in that functional, from which the others start. The d⁰ molecules of Cr, Ru and Os were tested too, unless a doubt says otherwise, but are taken as open shells only where all four functionals prefer that by 8 kJ/mol or more, since exact exchange favours it. Other singlet molecules are restricted and untested. r²SCAN has no exact exchange, and usually puts barriers too low. Spin–orbit coupling is left out, but for the levels of free O, OH and halogen atoms, which are from separate first-order PBE0 runs in our DFT code.", "CCSD(T)": "On restricted Hartree–Fock orbitals with a frozen core, in def2-TZVPP, plus MP2's change on going to def2-QZVPP. It isn't extrapolated to a complete basis. Transition metals' outer s and p shells, and the d shells of Ga to Br and In to I, are correlated in these valence bases with no counterpoise correction, which overbinds their saddles and complexes (by up to 26 kJ/mol, or 39%, in a few tests in MP2).", "thermal_terms": "Ideal gases at 1 bar, of rigid rotors with unscaled harmonic vibrations, each in one conformer. The entropy of modes under about 100 cm⁻¹ is damped by Grimme's formula. All the methods share these terms.", "rates": "Transition-state theory from the free reactants over each saddle, with Eckart's tunnelling. That is in series with their meeting, as hard spheres 5 Å across, and with the products' parting, by detailed balance with such a meeting (or for a single product, with its falling apart at kT/h). They're forward rates, in the limit of high pressure, with any complex in a steady state. An error of 10 kJ/mol changes one eightfold at 300 °C. The shared entropies' error can be tenfold too, and isn't in the spread."}, "known_errors": ["Against measurements on small molecules, ωB97M-V missed three of our five marks. Its reaction enthalpies are off by 7 kJ/mol on average (8%) in 27 cases with no transition metal, which passed, and by 20 (24%) in 14 with one, which missed. Its 16 rates of abstraction are off threefold on average, which passed. Its 12 other rates are off twentyfold, and their changes between like cases by 106%, which missed. The worst are its only two of transition metals: Ti(NMe2)4 with NH3 is ten million times too slow, for no known reason, and Fe(CO)4 with H2, which changes spin, 20,000 times too fast. Its 20 activation energies are off by 7 kJ/mol (42%), which missed. In that order CCSD(T), which lacks that Ti case, is off by 6%, 16%, elevenfold, eightfold and 21%. Four more cases have no calculated rate. Nearly all the rates are of silanes and germanes, and none is of Mo, W, Ru, Rh or Ir, nor of an exchange between centres, a silylation, an addition to an oxo or a transfer of O.", "In 47 random cases with a rate, most of them small, a separate search from other random starts gave one over ten times higher in 1 (2%), by 300,000 times, and over ten times lower in 2.", "DFT refines only the potential's lowest saddle for a stage, unless that fails. "], "molecules": {"PtCl2(CO)2": {"spin": "singlet", "charges_e": ["Pt +0.33"], "dipole_D": 5.68, "symmetry_number": 2}, "HF": {"spin": "singlet", "reacting_bonds": ["F–H 0.93 Å, order 0.97"], "charges_e": ["F -0.22"], "dipole_D": 1.9, "symmetry_number": 1}, "PtHCl2F(CO)2": {"spin": "singlet", "reacting_bonds": ["Pt–F 1.93 Å, order 0.68", "Pt–H 1.53 Å, order 0.84"], "charges_e": ["Pt +0.50"], "dipole_D": 4.74, "symmetry_number": 1}}, "the_parted_bond_in_the_product": "F–H 2.45 Å, order 0.00", "reaction_enthalpy_at_298_K_kJ_mol": {"ωB97M-V": 171.3, "PW6B95-D3(BJ)": 182.0, "PBE0-D3(BJ)": 183.0, "r²SCAN-D4": 161.6, "CCSD(T)": 175.6, "range": "21.4 kJ/mol, 12% of their mean size", "signs": "agree"}, "of_which_zero_point_kJ_mol": 3.8, "reaction_entropy_at_298_K_J_mol_K": -130.6, "ωB97M-V_reaction_free_energy_at_1_bar_kJ_mol": {"100 °C": 220.3, "200 °C": 233.8, "300 °C": 247.2, "400 °C": 260.6}, "paths": [{"whole_spin": "singlet", "tries": 216, "path": "The lowest found. A lower one may exist.", "another_search": "Those tries were in two searches, of which the other found no path.", "stages": [{"saddle_between": "the reactants' complex and the product, by descents in DFT", "imaginary_mode_cm-1": "1303i", "enthalpy_over_the_free_reactants_at_298_K_kJ_mol": {"ωB97M-V": 301.8, "PW6B95-D3(BJ)": 303.1, "PBE0-D3(BJ)": 295.9, "r²SCAN-D4": 264.9, "CCSD(T)": 303.3, "range": "38.4 kJ/mol, 13% of their mean size", "signs": "agree"}, "of_which_zero_point_kJ_mol": -3.5, "entropy_at_298_K_J_mol_K": -126.4, "parting": ["F–H 1.38 Å, order 0.30"], "forming": ["Pt–F 2.08 Å, order 0.43", "Pt–H 1.62 Å, order 0.56"], "charge_on_the_first_reactants_atoms_e": 0.16, "structure_Å": "Pt 0.00 0.00 0.00; C -1.16 -1.47 -0.57; O -1.82 -2.34 -0.84; C 1.44 -0.34 -1.16; O 2.33 -0.55 -1.82; Cl 1.31 1.68 0.80; Cl 0.41 -1.61 1.82; F -1.69 1.03 0.64; H -0.99 1.17 -0.53"}], "lowest_complexes_found": [{"what": "the reactants' complex", "enthalpy_over_the_free_reactants_at_298_K_kJ_mol": {"ωB97M-V": -26.9, "PW6B95-D3(BJ)": -24.0, "PBE0-D3(BJ)": -25.2, "r²SCAN-D4": -25.8, "range": "2.9 kJ/mol, 11% of their mean size", "signs": "agree"}, "entropy_at_298_K_J_mol_K": -113.1, "parting": ["F–H 0.94 Å, order 0.91"], "forming": ["Pt–F 3.45 Å, order 0.04", "Pt–H 3.05 Å, order 0.00"], "charge_on_the_first_reactants_atoms_e": 0.09}]}], "rates": {"°C": [100, 200, 300, 400], "log10_rate_constant_cm3_per_molecule_and_s": {"ωB97M-V": [-54.7, -45.9, -40.1, -36.0], "PW6B95-D3(BJ)": [-54.9, -46.0, -40.2, -36.1], "PBE0-D3(BJ)": [-53.9, -45.3, -39.5, -35.5], "r²SCAN-D4": [-49.6, -41.8, -36.7, -33.1], "CCSD(T)": [-54.9, -46.1, -40.2, -36.1], "range": [5.3, 4.3, 3.5, 3.0]}, "ωB97M-V_log10_chance_per_collision": [-45.4, -36.7, -30.9, -26.8], "ωB97M-V_limited_at_300_°C_by": "a saddle", "ωB97M-V_tunnelling_factor_at_the_highest_saddle": [3.8, 2.1, 1.6, 1.4]}, "doubts": ["A single product has to lose its energy in collisions, so at a reactor's low pressure the rate can be far lower, or the product may fall apart in another way.", "Some of these results are doubtful; see the notes after them."], "notes_on_the_results": {"doubts": ["Only one of the two searches found the lowest saddle, and it found no other near it. So this pair's saddles are easily missed, and a far lower one may exist."]}, "run_times": ["search over shapes, conformers and spins, with the learned potential OrbMol-v2, 3 runs (2 to 9 atoms): 12 to 37 s each on 4 vCPUs (AMD EPYC).", "ωB97X-D3(BJ) relaxations and vibrations, and single points in four functionals, in PySCF (7 atoms): 2,332 s on 16 vCPUs (AMD EPYC).", "ωB97X-D3(BJ) relaxations and vibrations, and single points in four functionals, in PySCF (2 atoms): 10 s on 4 vCPUs (AMD EPYC).", "ωB97X-D3(BJ) relaxations and vibrations, and single points in four functionals, in PySCF (9 atoms): 1,771 s on 8 vCPUs (AMD EPYC).", "search for a reaction's path, with the learned potential OrbMol-v2, 2 runs (9 atoms): 265 to 268 s each on 16 vCPUs (AMD EPYC, Intel Xeon).", "ωB97X-D3(BJ) relaxation of a complex, its vibrations, and single points in four functionals, in PySCF, 2 runs (9 atoms): 822 to 1,020 s each on 8 vCPUs (AMD EPYC).", "ωB97X-D3(BJ) saddle search and vibrations, and single points in four functionals, in PySCF (9 atoms): 2,156 s on 8 vCPUs (AMD EPYC).", "CCSD(T) in a triple-zeta basis, and MP2 in that and a quadruple-zeta one, in PySCF, 3 runs (7 to 9 atoms): 822 to 2,628 s each on 16 vCPUs (AMD EPYC, Intel Xeon).", "CCSD(T) in a triple-zeta basis, and MP2 in that and a quadruple-zeta one, in PySCF (2 atoms): 4 s on 4 vCPUs (AMD EPYC)."]}